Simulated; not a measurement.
{"series": "Reactions with SiHCl in the gas: insertion, at a precursor's H", "what_changes": "the precursor, which may be a fragment of one or the product of its earlier exchanges, and may never have been made", "about": "These values are gathered from the members' own records, and the series may have further members that aren't given here. A pair of members is compared in the methods that have both. The methods disagree on it if two put it in opposite orders, each by more than any stated margin, and it's otherwise too close to tell if one is within that margin. Signs are counted likewise. A percentage is null where the mean size is within the margin. Agreement between methods doesn't show that they're right.", "quantities": [{"quantity": "the reaction's enthalpy at 298 K, in kJ/mol", "methods_and_checks": ["Single points in def2-TZVPD in PySCF, on ωB97X-D3(BJ) structures (or in a few cases ωB97X-V's) that the learned potential OrbMol-v2 proposed, with harmonic thermal terms. Each is one reaction of free molecules in the gas, which was listed by rule, and the pair may react faster in another way. Against measurements on small molecules, ωB97M-V missed three of our five marks. Its reaction enthalpies are off by 7 kJ/mol on average (8%) in 27 cases with no transition metal, which passed, and by 20 (24%) in 14 with one, which missed. Its 16 rates of abstraction are off threefold on average, which passed. Its 12 other rates are off twentyfold, and their changes between like cases by 106%, which missed. The worst are its only two of transition metals: Ti(NMe2)4 with NH3 is ten million times too slow, for no known reason, and Fe(CO)4 with H2, which changes spin, 20,000 times too fast. Its 20 activation energies are off by 7 kJ/mol (42%), which missed. In that order CCSD(T), which lacks that Ti case, is off by 6%, 16%, elevenfold, eightfold and 21%. Four more cases have no calculated rate. Nearly all the rates are of silanes and germanes, and none is of Mo, W, Ru, Rh or Ir, nor of an exchange between centres, a silylation, an addition to an oxo or a transfer of O."], "members": [{"member": "AlH(CH3)2 + SiHCl → Al(SiH2Cl)(CH3)2", "note": "Its own record has doubts.", "ωB97M-V": -176.5, "PW6B95-D3(BJ)": -190.4, "PBE0-D3(BJ)": -206.6, "r²SCAN-D4": -206.6}, {"member": "GeH4 + SiHCl → GeH3SiH2Cl", "note": "Its own record has doubts.", "ωB97M-V": -189.6, "PW6B95-D3(BJ)": -198.6, "PBE0-D3(BJ)": -213.1, "r²SCAN-D4": -216.1}, {"member": "RhH(CO)4 + SiHCl → Rh(SiH2Cl)(CO)4", "note": "Its own record has doubts.", "ωB97M-V": -229.3, "PW6B95-D3(BJ)": -236.7, "PBE0-D3(BJ)": -249.1, "r²SCAN-D4": -253.1}, {"member": "SiH(CH3)3 + SiHCl → CH3Si(CH3)2SiH2Cl", "note": "Its own record has doubts.", "ωB97M-V": -176.1, "PW6B95-D3(BJ)": -187.6, "PBE0-D3(BJ)": -204.7, "r²SCAN-D4": -204.7}, {"member": "SiH2I2 + SiHCl → SiH2ClSiHI2", "note": "Its own record has doubts.", "ωB97M-V": -182.4, "PW6B95-D3(BJ)": -196.1, "PBE0-D3(BJ)": -211.7, "r²SCAN-D4": -211.8}, {"member": "SiH3N(CH3)2 + SiHCl → CH3N(CH3)SiH2SiH2Cl", "note": "Its own record has doubts.", "ωB97M-V": -174.0, "PW6B95-D3(BJ)": -185.8, "PBE0-D3(BJ)": -202.6, "r²SCAN-D4": -203.8}, {"member": "SiHCl3 + SiHCl → SiH2ClSiCl3", "note": "Its own record has doubts.", "ωB97M-V": -173.9, "PW6B95-D3(BJ)": -186.1, "PBE0-D3(BJ)": -202.2, "r²SCAN-D4": -202.9}, {"member": "TaH3Cp2 + SiHCl → TaH2(SiH2Cl)Cp2 (Cp is cyclopentadienyl, C5H5)", "note": "Its own record has doubts.", "ωB97M-V": -253.1, "PW6B95-D3(BJ)": -268.6, "PBE0-D3(BJ)": -277.7, "r²SCAN-D4": -271.8}, {"member": "WH2Cp2 + SiHCl → WH(SiH2Cl)Cp2 (Cp is cyclopentadienyl, C5H5)", "note": "Its own record has doubts.", "ωB97M-V": -241.9, "PW6B95-D3(BJ)": -252.0, "PBE0-D3(BJ)": -261.1, "r²SCAN-D4": -255.7}], "agreement": {"margin": 4.0, "all methods": {"on_each_member's_sign": {"agree": 9, "disagree": 0}, "on_each_pair's_order": {"agree": 28, "disagree": 0, "too_close_to_tell": 8}}, "PW6B95-D3(BJ) against ωB97M-V": {"on_each_member's_sign": {"agree": 9, "disagree": 0}, "on_each_pair's_order": {"agree": 29, "disagree": 0, "too_close_to_tell": 7}, "mean_difference": -11.7, "mean_absolute_difference_as_percent_of_the_mean_size": 5.8, "mean_absolute_difference_in_changes_between_members_as_percent_of_their_mean_size": 8.6}, "PBE0-D3(BJ) against ωB97M-V": {"on_each_member's_sign": {"agree": 9, "disagree": 0}, "on_each_pair's_order": {"agree": 29, "disagree": 0, "too_close_to_tell": 7}, "mean_difference": -25.8, "mean_absolute_difference_as_percent_of_the_mean_size": 12.9, "mean_absolute_difference_in_changes_between_members_as_percent_of_their_mean_size": 13.5}, "r²SCAN-D4 against ωB97M-V": {"on_each_member's_sign": {"agree": 9, "disagree": 0}, "on_each_pair's_order": {"agree": 29, "disagree": 0, "too_close_to_tell": 7}, "mean_difference": -25.5, "mean_absolute_difference_as_percent_of_the_mean_size": 12.8, "mean_absolute_difference_in_changes_between_members_as_percent_of_their_mean_size": 17.5}}}, {"quantity": "the enthalpy of the fastest path's highest saddle over the free reactants at 298 K, in kJ/mol", "methods_and_checks": ["Single points in def2-TZVPD in PySCF, on ωB97X-D3(BJ) structures (or in a few cases ωB97X-V's) that the learned potential OrbMol-v2 proposed, with harmonic thermal terms. Each is one reaction of free molecules in the gas, which was listed by rule, and the pair may react faster in another way. Against measurements on small molecules, ωB97M-V missed three of our five marks. Its reaction enthalpies are off by 7 kJ/mol on average (8%) in 27 cases with no transition metal, which passed, and by 20 (24%) in 14 with one, which missed. Its 16 rates of abstraction are off threefold on average, which passed. Its 12 other rates are off twentyfold, and their changes between like cases by 106%, which missed. The worst are its only two of transition metals: Ti(NMe2)4 with NH3 is ten million times too slow, for no known reason, and Fe(CO)4 with H2, which changes spin, 20,000 times too fast. Its 20 activation energies are off by 7 kJ/mol (42%), which missed. In that order CCSD(T), which lacks that Ti case, is off by 6%, 16%, elevenfold, eightfold and 21%. Four more cases have no calculated rate. Nearly all the rates are of silanes and germanes, and none is of Mo, W, Ru, Rh or Ir, nor of an exchange between centres, a silylation, an addition to an oxo or a transfer of O."], "members": [{"member": "GeH4 + SiHCl → GeH3SiH2Cl", "note": "Its own record has doubts.", "ωB97M-V": 15.8, "PW6B95-D3(BJ)": -0.5, "PBE0-D3(BJ)": -13.4, "r²SCAN-D4": -17.4}, {"member": "RhH(CO)4 + SiHCl → Rh(SiH2Cl)(CO)4", "note": "Its own record has doubts.", "ωB97M-V": 1.8, "PW6B95-D3(BJ)": -31.0, "PBE0-D3(BJ)": -41.2, "r²SCAN-D4": -53.5}, {"member": "SiH(CH3)3 + SiHCl → CH3Si(CH3)2SiH2Cl", "note": "Its own record has doubts.", "ωB97M-V": -11.0, "PW6B95-D3(BJ)": -25.4, "PBE0-D3(BJ)": -40.3, "r²SCAN-D4": -43.6}, {"member": "SiH2I2 + SiHCl → SiH2ClSiHI2", "note": "Its own record has doubts.", "ωB97M-V": 0.8, "PW6B95-D3(BJ)": -19.0, "PBE0-D3(BJ)": -30.8, "r²SCAN-D4": -33.0}, {"member": "SiH3N(CH3)2 + SiHCl → CH3N(CH3)SiH2SiH2Cl", "note": "Its own record has doubts.", "ωB97M-V": -23.9, "PW6B95-D3(BJ)": -40.5, "PBE0-D3(BJ)": -53.6, "r²SCAN-D4": -58.2}, {"member": "SiHCl3 + SiHCl → SiH2ClSiCl3", "note": "Its own record has doubts.", "ωB97M-V": 14.6, "PW6B95-D3(BJ)": -2.8, "PBE0-D3(BJ)": -16.3, "r²SCAN-D4": -19.4}, {"member": "TaH3Cp2 + SiHCl → TaH2(SiH2Cl)Cp2 (Cp is cyclopentadienyl, C5H5)", "note": "Its own record has doubts.", "ωB97M-V": -82.0, "PW6B95-D3(BJ)": -101.2, "PBE0-D3(BJ)": -105.6, "r²SCAN-D4": -103.8}, {"member": "WH2Cp2 + SiHCl → WH(SiH2Cl)Cp2 (Cp is cyclopentadienyl, C5H5)", "note": "Its own record has doubts.", "ωB97M-V": -19.7, "PW6B95-D3(BJ)": -44.5, "PBE0-D3(BJ)": -52.2, "r²SCAN-D4": -54.3}], "agreement": {"margin": 4.0, "all methods": {"on_each_member's_sign": {"agree": 4, "disagree": 2, "too_close_to_tell": 2}, "on_each_pair's_order": {"agree": 23, "disagree": 1, "too_close_to_tell": 4}}, "PW6B95-D3(BJ) against ωB97M-V": {"on_each_member's_sign": {"agree": 4, "disagree": 0, "too_close_to_tell": 4}, "on_each_pair's_order": {"agree": 24, "disagree": 1, "too_close_to_tell": 3}, "mean_difference": -20.2, "mean_absolute_difference_as_percent_of_the_mean_size": 95.1, "mean_absolute_difference_in_changes_between_members_as_percent_of_their_mean_size": 19.2}, "PBE0-D3(BJ) against ωB97M-V": {"on_each_member's_sign": {"agree": 4, "disagree": 2, "too_close_to_tell": 2}, "on_each_pair's_order": {"agree": 24, "disagree": 0, "too_close_to_tell": 4}, "mean_difference": -31.2, "mean_absolute_difference_as_percent_of_the_mean_size": 147.3, "mean_absolute_difference_in_changes_between_members_as_percent_of_their_mean_size": 16.8}, "r²SCAN-D4 against ωB97M-V": {"on_each_member's_sign": {"agree": 4, "disagree": 2, "too_close_to_tell": 2}, "on_each_pair's_order": {"agree": 23, "disagree": 1, "too_close_to_tell": 4}, "mean_difference": -35.0, "mean_absolute_difference_as_percent_of_the_mean_size": 164.9, "mean_absolute_difference_in_changes_between_members_as_percent_of_their_mean_size": 26.0}}}]}